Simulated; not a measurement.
{"property": "local vibrational modes of a defect", "host": "monoclinic HfO₂", "formula": "HfO2", "defect": "Nb on a site of Hf paired with an interstitial H", "symbol": "Nb_Hf–H_i", "charge": "-1", "space_group_of_the_host": "P2_1/c", "series": ["Local modes of an interstitial H paired with another defect, in monoclinic HfO₂", "Local modes of Nb_Hf–H_i in monoclinic HfO₂, by charge", "Local modes of Nb_Hf–H_i(-1) across hosts"], "method": "Every value is calculated by DFT, and not measured, in the plane-wave PAW program VASP 6.6.1, and is in the meta-GGA r²SCAN unless it's under another method's name. The cell has 96 sites, on the lattice of r²SCAN in our DFT code, with one mean-value k-point, a cutoff of 500 eV and the PAW files H_GW, Hf_sv_GW, Nb_sv_GW and O_GW_new. Its charge has a uniform background, and its forces no correction for that. Each run began with a rough one in PBEsol, from neutral atoms, whose mismatch in charge can set off a BRMIX warning there. The form and spin that it starts from were the lowest at this charge in HSE06, in a search of many sites, shapes and spins in our DFT code, on an earlier build, in which this charge is stable for some Fermi levels. That leaves out states whose carrier spreads into the host's bands. Such a search misses a lower form in about 4% of cases. r²SCAN relaxed that start, and moved the light atom (H#1) by ±0.02 Å along three axes. The other force constants began as the perfect supercell's in r²SCAN, with guessed springs for new bonds. Those that a local mode needs were then calculated, by further moves along it, until at least 95% of it lay along calculated moves. That analysis is by our own code. To compare methods, the screened hybrid HSE06 and the GGAs PBEsol and RPBE were each set to relax the defect in that cell, and to move it there along the highest of those modes, up to three (only the highest of a degenerate set), allowing for a small change in their shape. All keep that one lattice. Each method's own would change its values. There is no dispersion term, spin–orbit coupling, temperature or zero-point expansion of the lattice.", "lab_check": "For modes of H, r²SCAN passed a check against 43 measured lines, mostly stretches, in Si, Ge, III–V and II–VI compounds and oxides. Taking the anharmonic fundamental where one is given, it was 3.3% off on average and 12% at worst, and its changes between defects in one host were 15% off, with the right sign in all 61 that were over 3%. Ten of those stretches have only a harmonic value, which was 5% too high on average. With the same anharmonic shifts, HSE06 was about 4% off (mostly too high), PBEsol 6% (mostly too low) and RPBE 3%. Over both H and heavier atoms, 45 isotope shifts were 4.6% off. Most of the measured lines were read in abstracts, reviews and tables, and no mode in a gap of the host's bands was among them.", "known_error": "In 95 defects in oxides, nitrides and other crystals with wide gaps, a cell of about twice this size changed local modes by 0.5% on average and 2.6% at most, but for one that relaxed otherwise. A 2×2×2 k-mesh changed those of about 120 defects by 0.2% on average and 3% at most. Harder PAW files at 950 eV changed 115 defects' modes by 0.5% on average and 7% at most. Moving every atom changed three defects' by at most 0.2%. A mode near a band's edge can count as local in one cell and not in another, and one can be missed if it's weakly localised, above all in a gap, or if it lies mostly on a displaced neighbour. Under 1,000 cm⁻¹ HSE06's values, which come from its forces, are now and then rough. ", "definitions": "A local mode here lies outside the perfect crystal's phonon bands (over 1% above their top, or in a gap and 2.5% clear of them), and has at least 30% of its kinetic energy on the light atoms and their neighbours. The defect's other atoms may have modes of their own, which are given apart, and only where they were calculated and lie over 2% above the bands. The point group is that of the atoms within about 3 Å of the defect, to 0.05 Å. Modes that it makes degenerate are given as one, at their mean, since the cell's shape and its k-points can split them, and can lower the point group too. Wavenumbers are harmonic unless they're called anharmonic, and are for each element's commonest isotope. Whether a mode shows in infrared absorption or Raman scattering isn't calculated. A light atom's force constants and own wavenumbers are with every other atom held, along its three principal axes, and aren't lines of a spectrum. Its quartiles are those of the wavenumbers among which its kinetic energy along that axis is shared once all atoms move. Inside the host's bands these are rough, since they rest mostly on the perfect crystal's force constants, and are no sharp lines. A small v is a vacancy.", "structure_in_r²SCAN": {"shape": "One Nb lies on a 7-fold site of Hf, with 1 H at 1.77 Å and 7 O at 2.08 to 2.31 Å. One H lies between the sites, with 1 Nb at 1.77 Å, 6 O at 2.14 to 2.51 Å and 1 Hf at 2.24 Å. Those two atoms are 1.77 Å apart.", "point_group": "C1", "atoms_Å": {"H#1": "0.000 0.000 0.000", "Nb#2": "0.712 0.005 -1.620", "O#3": "-0.360 1.755 -1.165", "O#4": "1.444 -1.562 -0.291", "O#5": "-1.034 0.788 1.751", "Hf#6": "0.256 2.071 0.813", "O#7": "1.983 1.075 -0.099"}, "largest_force_left_eV/Å": 0.006}, "electrons_in_r²SCAN": {"net_spin_μB": 1, "moments_in_the_atoms'_spheres_μB": {"Nb#2": 0.72}, "least_gap_within_one_spin_at_the_k_point_eV": 1.43, "energies_of_other_net_spins_above_it_unrelaxed_eV": {"3 μB": 3.76}}, "top_of_the_host's_phonon_bands_in_r²SCAN": "820 cm⁻¹, from the force constants of a perfect cell of 144 sites. Those lack the long-range field of the longest longitudinal optical waves, which may lie higher, or in a gap. Without that field a gap among the optical bands can also close, and a mode in it then isn't listed.", "local_modes": [{"r²SCAN_wavenumber_cm⁻¹": 1770, "degeneracy": 1, "lies": "116% above the host's phonon bands", "motion": "It mainly stretches Nb#2–H#1.", "shares_of_its_kinetic_energy": {"H#1": 0.98}, "moves_for_a_longest_of_1": {"H#1": "-0.53 -0.02 0.85"}, "changes_of_bonds_with_those_moves": {"H#1–Nb#2": 1.0, "H#1–O#3": 0.39, "H#1–O#4": 0.45, "H#1–O#5": -0.94, "H#1–Hf#6": -0.23}, "isotopes_in_r²SCAN": [{"change": "D in place of H at H#1", "wavenumber_cm⁻¹": 1262, "shift_cm⁻¹": -508.1, "ratio_of_H's_to_D's": 1.403}], "by_method_cm⁻¹": {"r²SCAN": 1770, "HSE06": 1786, "PBEsol": 1658, "RPBE": 1712}, "methods'_range_as_%_of_their_mean": 7.4}, {"r²SCAN_wavenumber_cm⁻¹": 1245, "degeneracy": 1, "lies": "52% above the host's phonon bands", "shares_of_its_kinetic_energy": {"H#1": 0.95, "O#3": 0.03}, "moves_for_a_longest_of_1": {"H#1": "0.33 -0.93 0.18"}, "changes_of_bonds_with_those_moves": {"H#1–O#3": 0.96, "H#1–O#4": -0.9, "H#1–O#5": 0.35, "H#1–Hf#6": 0.75}, "isotopes_in_r²SCAN": [{"change": "D in place of H at H#1", "wavenumber_cm⁻¹": 907, "shift_cm⁻¹": -338.0, "ratio_of_H's_to_D's": 1.373}], "by_method_cm⁻¹": {"r²SCAN": 1245, "HSE06": 1256, "PBEsol": 1207, "RPBE": 1231}, "methods'_range_as_%_of_their_mean": 4.0}, {"r²SCAN_wavenumber_cm⁻¹": 973, "degeneracy": 1, "lies": "19% above the host's phonon bands", "shares_of_its_kinetic_energy": {"H#1": 0.86, "O#7": 0.09}, "moves_for_a_longest_of_1": {"H#1": "-0.79 -0.37 -0.48", "O#7": "0.07 0.04 -0.03"}, "changes_of_bonds_with_those_moves": {"H#1–Nb#2": -0.12, "H#1–O#4": 0.22, "H#1–O#5": 0.16, "H#1–Hf#6": 0.61}, "isotopes_in_r²SCAN": [{"change": "D in place of H at H#1", "no_value": "It then mixes with other modes, or no longer counts as local."}, {"change": "¹⁸O in place of ¹⁶O at O#7", "wavenumber_cm⁻¹": 968, "shift_cm⁻¹": -4.9}], "by_method_cm⁻¹": {"r²SCAN": 973, "HSE06": 969, "PBEsol": 938, "RPBE": 957}, "methods'_range_as_%_of_their_mean": 3.6}], "light_atoms_in_r²SCAN": [{"atom": "H#1", "neighbours_Å": {"Nb#2": 1.77, "O#3": 2.138, "O#4": 2.147, "O#5": 2.181, "Hf#6": 2.24}, "principal_axes": [{"axis": "-0.53 -0.03 0.85", "force_constant_eV/Å²": 11.4, "own_wavenumber_cm⁻¹": 1757, "quartiles_cm⁻¹": [1770, 1770, 1770]}, {"axis": "0.33 -0.93 0.18", "force_constant_eV/Å²": 5.52, "own_wavenumber_cm⁻¹": 1220, "quartiles_cm⁻¹": [1240, 1240, 1240]}, {"axis": "0.78 0.38 0.50", "force_constant_eV/Å²": 3.13, "own_wavenumber_cm⁻¹": 919, "quartiles_cm⁻¹": [970, 970, 970]}], "harmonic_zero_point_energy_saved_by_D_meV": 70}], "bonds_by_method_Å": {"H#1–Nb#2": {"r²SCAN": 1.77, "HSE06": 1.764, "PBEsol": 1.799, "RPBE": 1.788}}, "host_crystal": {"primitive_cell_Å": ["5.1136 0.0000 -0.0068", "0.0000 5.1816 0.0000", "-0.8647 0.0000 5.2237"], "supercell_matrices": {"96 sites": [[0, 0, -2], [2, 0, 1], [-1, -2, 0]]}}, "run_times": ["r²SCAN relaxation, force constants and local modes, in VASP, in the small cell (97 atoms): 2,343 s on 32 vCPUs (AMD EPYC).", "HSE06 relaxation and displacements, in VASP, in the small cell (97 atoms): 30,103 s on 32 vCPUs (Intel Xeon).", "PBEsol relaxation and displacements, in VASP, in the small cell (97 atoms): 1,297 s on 32 vCPUs (AMD EPYC).", "RPBE relaxation and displacements, in VASP, in the small cell (97 atoms): 1,510 s on 32 vCPUs (AMD EPYC).", "r²SCAN single point at another spin, in VASP, in the small cell (97 atoms): 323 s on 32 vCPUs (AMD EPYC)."]}